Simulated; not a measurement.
{"property": "migration barrier, by several methods", "host": "Ge", "host_structure": "diamond-cubic", "defect": "interstitial N", "charge": -1, "unpaired_electrons": 0, "definition": "The highest point of the lowest path that was found on which the guest can travel without end in at least one direction, counted from the defect's lowest form (a form is a relaxed local minimum), at a fixed charge and spin. As for diffusion in equilibrium, the path needn't pass through that form, though a guest that starts there has to get out of it first. The guest may take a host atom's site while that atom stays beside it (within 3.3 Å for the lowest form, unless the path has a lower one, and about 4.7 Å on the way, or 0.3 Å more in the larger cell). It leaves out the energy to form the defect, and any trapping at others. That path is r²SCAN's, for travel in all three dimensions. A rough first look in r²SCAN tried the charges +3, +1, 0 and −1, and set aside +3, for which it had no lowest form that held its carriers. This one was taken as the lowest of the rest over part of the gap. It needn't be the stable one at a given Fermi level.", "in_every_method": "The structures are r²SCAN's, in fixed supercells on the host's r²SCAN lattice, and the other methods' values are at those. A method shares the doubts of those that it builds on. There is no zero-point, thermal or spin–orbit term, and the two functionals have no added dispersion term. The values are for supercells with no spin polarisation, and a state with opposite moments on two parts of the defect can be lower. A charged cell has a uniform background, and no correction, which would nearly cancel in a barrier.", "check_against_measurements": "The measured barriers were of guests and vacancies, mostly in silicon, all under 2.1 eV, and none of a halogen. RPA+ and CCSD(T) came no nearer than r²SCAN. The search can miss a lower form or path, which no later method would mend, and a measured barrier can include trapping or be along a harder direction.", "methods": [{"method": "r²SCAN", "program": "dft", "how": "Plane-wave PAW DFT, on the host's r²SCAN lattice, with the supercell fixed and all atoms free. Forms were relaxed from many starts and joined by climbing-image elastic bands, in r²SCAN at 420 eV, in 64 sites with 2×2×2 k-points. The search then went on from its low forms and hops in 216 sites with one mean-value k-point. In all it took 54 relaxations and 55 bands in r²SCAN. r²SCAN's barrier is from single points on the deciding structures, at 520 eV with 2×2×2 k-points. Those runs were made earlier, and aren't among the times below.", "known_error": "It missed 20 measured barriers in covalent semiconductors by 0.11 eV on average (at worst 0.75 too low).", "doubts": ["Some of these results are doubtful; see the notes after them."], "barrier_eV": 0.64, "notes_on_the_results": {"doubts": ["At the lowest form or the saddle a carrier is only weakly bound, and spreads over much of the supercell."]}}, {"method": "HSE06", "program": "dft", "how": "r²SCAN's value, plus the change from r²SCAN to HSE06 in self-consistent single points, in 64 sites at 520 eV with 2×2×2 k-points.", "known_error": "It missed 20 measured barriers in covalent semiconductors by 0.14 eV on average (at worst 0.76 too low).", "barrier_eV": 0.76}, {"method": "RPA+ on r²SCAN's orbitals", "program": "dft", "how": "r²SCAN's value, plus the change from r²SCAN to exact exchange with random-phase correlation and a local short-range correction, evaluated once on r²SCAN's orbitals. That is for the whole cell of 64 sites at 500 eV, without the cores' correlation, at one k-point.", "known_error": "It missed 19 measured barriers in covalent semiconductors by 0.11 eV on average (at worst 0.78 too low). Another k-point moved its change by up to 0.24 eV in a test with a small gap, and by 0.03 or less in four others.", "why_null": "At none of the three k-points that were tried did every structure converge with a gap of over 0.15 eV.", "barrier_eV": null}, {"method": "RPA+ on HSE06's orbitals", "program": "dft", "how": "HSE06's value, plus the change from HSE06 to exact exchange with random-phase correlation and a local short-range correction, evaluated once on HSE06's orbitals. That is for the whole cell of 64 sites at 500 eV, without the cores' correlation, at the one k-point (½, ½, ½).", "known_error": "It missed 20 measured barriers in covalent semiconductors by 0.11 eV on average (at worst 0.77 too low). Other k-points moved its change by up to 0.05 eV in five hops in Si and Ge.", "doubts": ["Some of these results are doubtful; see the notes after them."], "barrier_eV": 0.78, "each_run_with_its_scf": ["42.6 minutes on 32 vCPUs, with 33 GiB", "43.4 minutes on 32 vCPUs, with 33 GiB"], "notes_on_the_results": {"doubts": ["HSE06's gap at that k-point is only 0.19 eV in one structure, and the RPA is unsure at small gaps.", "The program warned of excitonic_instability and gap_may_close, as given below."]}}, {"method": "CCSD(T) embedded in RPA+", "program": "dft", "how": "The value in RPA+ on HSE06's orbitals, plus the change when coupled cluster with singles, doubles and perturbative triples replaces it for a region around the defect, in the same cell and at the same k-point. It keeps about 8 to 11 virtual natural orbitals for each occupied one, with an MP2 correction for more. The rest of the crystal stays in RPA+.", "known_error": "It missed 20 measured barriers in covalent semiconductors by 0.11 eV on average (at worst 0.73 too low). A larger region or more virtual orbitals moved it by up to 0.03 eV in five simple closed-shell hops.", "why_null": "It wasn't run, since a region of whole shells, with all the nearest neighbours of the atoms that change, would have over about 48 occupied orbitals, the limit that was set for these machines' memory.", "barrier_eV": null}], "warnings_in_those_runs": {"excitonic_instability": "This calculation may have missed a lower-energy state that has a band gap or unpaired electrons.", "gap_may_close": "In an SCF for embedding: The band gap may be spurious or overestimated because this calculation uses exact exchange with too few k-points."}, "structures": {"about": "r²SCAN's places in the smaller cell, in Å, of the atoms near the change, at the minimum and then at the saddle, where like atoms are paired by nearness. The saddle needn't lie beside the minimum, so the arrows needn't show a single hop, and an atom's periodic image may be nearer to the guest than the place that is shown.", "unit_cell_ang": [[5.675, 0.0, 0.0], [0.0, 5.675, 0.0], [0.0, 0.0, 5.675]], "supercell_ang": [[0.0, -11.35, 0.0], [-11.35, 0.0, 0.0], [0.0, 0.0, -11.35]], "atoms": ["N 0.00 0.00 0.00 → -0.70 0.04 0.25", "Ge -3.69 3.03 1.41 → -3.37 2.70 1.34", "Ge -2.31 1.63 0.03 → -1.97 1.31 -0.30", "Ge -0.91 0.32 1.49 → -0.71 0.04 2.06", "Ge 0.92 -1.49 -0.32 → 0.56 -1.22 -0.31", "Ge -2.11 -1.37 2.78 → -2.25 -1.49 3.01", "Ge 0.67 1.52 2.89 → 0.83 1.58 3.01", "Ge -5.05 4.38 -0.06 → -4.90 4.23 0.01", "Ge -0.72 2.83 -1.41 → -0.66 2.93 -1.54", "Ge -3.53 0.07 -1.42 → -3.59 -0.01 -1.54", "Ge -4.98 1.48 2.81 → -4.92 1.44 2.78", "Ge -2.15 4.33 2.82 → -2.10 4.25 2.78", "Ge 2.31 -0.03 -1.63 → 2.18 0.10 -1.54", "Ge 0.73 1.42 -2.83 → 0.76 1.51 -2.95"]}, "run_times": ["r²SCAN single point, in the DFT code, 2 runs (65 atoms): 30 to 52 s each on 16 vCPUs (AMD EPYC).", "HSE06 single point, in the DFT code, 2 runs (65 atoms): 227 to 265 s each on 16 vCPUs (AMD EPYC, Intel Xeon).", "RPA+ single point on r²SCAN's orbitals, in the DFT code, 4 runs (65 atoms): 2,019 to 2,381 s each on 32 vCPUs (AMD EPYC).", "RPA+ single point on r²SCAN's orbitals, in the DFT code, with no result, 2 runs (65 atoms): 21 to 33 s each on 32 vCPUs (AMD EPYC).", "RPA+ single point on HSE06's orbitals, in the DFT code, 4 runs (65 atoms): 2,333 to 2,852 s each on 32 vCPUs (AMD EPYC)."]}